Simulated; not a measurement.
{"material": "P2₁ HfZrO₄(001) [ferroelectric hafnia (100)] on I4₁/a CaMoO₄(001)", "family": "junctions of semiconductors and insulators", "design": {"substrate": "CaMoO4", "film": "HfZrO4 P2_1", "fit": 1}, "method": "One abrupt interface between two stoichiometric slabs in vacuum, at 0 K, with the film strained to the substrate. Indices are on the axes of each space group's standard setting. Each crystal was relaxed beforehand in r²SCAN+rVV10 in VASP. The learned potential PET-MAD ranked its faces and endings, and with D3 chose the arrangement, and but for magnetic metals and some other magnets set the film's thinning and inner displacements and each slab's far face, which DFT holds as they are. r²SCAN+rVV10 in our DFT code (PAW, 480 eV, dipole correction) relaxed up to 6 Å on each side of the interface, and the same atoms of each slab alone, for up to three pairs of endings. The values are those of the pair with the highest work of separation less the cost of its two cuts, which is the potential's less what the bare slabs gain in DFT. Band edges are those of the unstrained bulk crystals in HSE06, plus any spin–orbit shift from r²SCAN in VASP, lined up by the atoms' potentials in each slab's middle, and followed to the interface along any field there.", "check_against_measurements": {"summary": "The valence offsets were compared with published measurements on 103 pairs, whatever face was measured, and the conduction offsets on 40, many of them derived from measured gaps. They were 0.91 and 0.93 eV off (root mean square). Half of the valence offsets were within 0.38 eV, but 19 missed by over 1 eV, and the worst by 3.9 eV. Sorted afterwards, those with a face that is said to be made neutral by a partly filled plane, or with a warning of a field, did no better than predicting no change, and those with a gap of over 6 eV were about 1.2 eV off. The work and the dipole are unchecked. About a fifth of the library was added after this comparison: most of its magnets, ordered alloys and semimetals, every crystal of over 24 atoms, and those with Pr, Nd or a noble gas.", "properties": {"valence offset": {"bar": "missed, with a mean error in a change of 0.92 eV, against a bar of 0.35 and 1.76 for predicting no change", "least_change_taken_as_resolved": "0.95 eV"}, "conduction offset": {"bar": "missed, with a mean error in a change of 0.70 eV, against a bar of 0.35 and 1.42 for predicting no change", "least_change_taken_as_resolved": "0.95 eV"}}}, "known_limit": "Our DFT code often warns that a k-mesh, which is shifted off Γ, lacks the crystal's symmetry. For 107 bulk crystals with that warning, the HSE06 gaps were within 0.1 eV of VASP's. Its effect on the slabs is untested.", "warnings": ["Under this face, HfZrO₄'s ordered cell has planes with unlike shares of Hf and Zr, where a random alloy's are alike. So its bare levels and the values belong to this ordering and ending, and needn't be the alloy's.", "HfZrO₄ is a small ordered cell, which stands for a crystal whose mixed atoms are usually disordered. Its gap and band edges may differ from a random one's by a few tenths of an eV.", "Nothing tests how far the two crystals would react in time, or whether this interface could be grown. Other faces, endings or oxygen contents can give very different values."], "caution": "Some of these results are doubtful; see the notes after them.", "substrate": {"formula": "CaMoO4", "space_group": "I4_1/a", "lattice_lengths_A": [5.209, 5.209, 11.305], "face": "(001)", "cells_in_the_ending": 1, "outer_planes_before_relaxing": "O₂, CaMo at 1.0 Å, O₂ at 1.9 Å, O₂ at 2.8 Å", "on_the_relaxed_bare_face": "each element's outermost atom lies at a depth of 0.0 Å for O, 1.0 Å for Mo and 1.0 Å for Ca", "hse06_gap_eV": 4.82, "r2scan_rvv10_gap_without_spin_orbit_coupling_eV": 3.75, "spin_orbit_coupling_included": true, "bare_ionisation_energy_eV": 8.49, "bare_electron_affinity_eV": 3.67}, "film": {"formula": "HfZrO4", "space_group": "P2_1", "lattice_lengths_A": [5.039, 5.06, 5.247], "face": "(001)", "cells_in_the_ending": 1, "outer_planes_before_relaxing": "O, O at 0.5 Å, Hf at 1.0 Å, Hf at 1.4 Å (the cut goes through a plane of O₂, and leaves it partly filled, with O)", "on_the_relaxed_bare_face": "each element's outermost atom lies at a depth of 0.0 Å for O, 0.9 Å for Hf and 3.6 Å for Zr", "note": "The lattice lengths are the unstrained crystal's, and the bare levels the strained film's.", "hse06_gap_eV": 5.72, "r2scan_rvv10_gap_without_spin_orbit_coupling_eV": 4.6, "spin_orbit_coupling_included": true, "bare_ionisation_energy_eV": 8.69, "bare_electron_affinity_eV": 2.97}, "fit": "1 cell of HfZrO₄(001) on 1 of CaMoO₄(001), with [100] along [100], in 27.1 Å² and 90 atoms; the film is strained by +3.4% and +2.9% in the plane and −1.9% along its normal", "values": {"valence_offset_eV": 0.57, "conduction_offset_eV": 1.47, "work_of_separation_J_per_m2": 2.2, "shortest_distance_across_A": 2.23, "interface_dipole_eV": 0.77, "alignment": "staggered (type II), with the lower conduction edge in CaMoO₄ and the higher valence edge in HfZrO₄"}, "standard_errors": {"work_of_separation_J_per_m2": 0.02, "valence_offset_eV": 0.01, "conduction_offset_eV": 0.01, "interface_dipole_eV": 0.02, "shortest_distance_across_A": 0.03}, "definitions": {"valence_offset_eV": "The film's valence edge less the substrate's.", "conduction_offset_eV": "The film's conduction edge less the substrate's.", "work_of_separation_J_per_m2": "The energy to part the interface into two relaxed slabs, with the film still strained.", "shortest_distance_across_A": "The shortest distance between an atom of the substrate and one of the film.", "interface_dipole_eV": "How far joining raises the film's levels against the substrate's, from where a common vacuum level puts them.", "standard_errors": "Rough allowances for tied endings, a field in a slab, charge in r²SCAN's bands or a semimetal's gap on the k-mesh. They aren't statistical, and leave out the method's own error."}, "search": ["the learned potential PET-MAD, with D3's dispersion, relaxed 64 placings of 2 pairs of endings, and has a work of separation of 2.12 J/m² for this one", "CaMoO₄ ends, before relaxing and in one cell of its face, in O₂, CaMo at 1.0 Å, O₂ at 1.9 Å, O₂ at 2.8 Å", "HfZrO₄ ends, before relaxing and in one cell of its face, in O, O at 0.5 Å, Hf at 1.0 Å, Hf at 1.4 Å (the cut goes through a plane of O₂, and leaves it partly filled, with O)", "HfZrO₄'s indices are on its ordered cell's axes, and its (001) is the (100) face of its parent ferroelectric hafnia", "HfZrO₄ is chiral, and the search may have laid it in either hand"], "other_endings": ["in the same DFT with HfZrO₄ ending in O, O at 0.5 Å, Zr at 1.1 Å, Zr at 1.4 Å (the cut goes through a plane of O₂, and leaves it partly filled, with O), which ranks 0.05 J/m² behind: valence offset +0.55 eV, conduction offset +1.45 eV, dipole +0.72 eV and work of separation 2.15 J/m², with a bare ionisation energy of 8.66 eV for HfZrO₄ and Zr–O nearest across (its joined cell's furthest atom, of O, moved 0.32 Å)", "another pair of endings ties with the first, in this ranking or in the potential's alone, so its values could have come first"], "bonding": "shortest distance across 2.23 Å (Hf–O, the film's atom first); contacts within 1.17 times their covalent radii and 0.7 Å of both atoms' shortest: Hf–O 11.1 per nm² at 2.23–2.48 Å, O–Mo 3.7 per nm² at 2.41 Å, O–Ca 7.4 per nm² at 2.42–2.47 Å", "structure": {"cell_A": [[5.209, 0.0, 0.0], [0.0, 5.209, 0.0], [0.0, 0.0, 53.76]], "symbols": "O O Ca Mo O O O O Ca Mo O O O O Ca Mo O O O O Ca Mo O O O O Ca Mo O O O O Ca Mo O O O O Ca Mo O O O O Zr Zr O O O O Hf Hf O O O O Zr Zr O O O O Hf Hf O O O O Zr Zr O O O O Hf Hf O O O O Zr Zr O O O O Hf Hf O O", "substrate_atoms": 42, "positions_from_the_learned_potential_A": [[0.88, 4.06, 7.03], [4.33, 1.16, 7.03], [2.6, 2.6, 8.06], [5.21, 0.0, 8.01], [3.92, 4.32, 8.91], [1.28, 0.89, 8.91], [1.26, 3.45, 9.85], [3.96, 1.76, 9.85], [2.6, 0.0, 10.78], [5.21, 2.6, 10.79], [4.41, 3.85, 11.76], [0.8, 1.36, 11.76], [3.4, 1.34, 12.67], [1.81, 3.87, 12.67], [0.0, 0.0, 13.64], [2.6, 2.6, 13.64], [1.34, 1.81, 14.6], [3.87, 3.4, 14.6], [3.87, 0.8, 15.49], [1.34, 4.41, 15.49], [0.0, 2.6, 16.46], [2.6, 0.0, 16.46], [1.81, 1.26, 17.43], [3.4, 3.95, 17.43], [0.8, 3.95, 18.32], [4.41, 1.26, 18.32], [2.6, 2.6, 19.29], [0.0, 0.0, 19.29], [3.95, 4.41, 20.26], [1.26, 0.8, 20.26], [1.29, 3.39, 21.18], [3.92, 1.82, 21.16], [2.61, 0.0, 22.13], [5.21, 2.6, 22.11], [4.47, 3.88, 23.09], [0.75, 1.31, 23.05], [3.36, 1.48, 24.02], [1.9, 3.84, 24.1], [5.2, 5.16, 24.97], [2.6, 2.6, 25.13], [1.19, 1.71, 25.81], [3.82, 3.62, 26.11], [4.03, 3.77, 46.73], [1.36, 1.29, 46.56], [0.02, 5.05, 45.8], [2.69, 2.51, 45.68], [1.6, 4.1, 44.99], [4.03, 1.16, 44.76], [4.1, 3.8, 44.17], [1.57, 1.55, 43.88], [2.74, 5.09, 43.29], [0.02, 2.52, 42.98], [1.09, 4.26, 42.4], [3.82, 1.2, 42.04], [3.82, 3.82, 41.68], [1.03, 1.73, 41.25], [0.01, 5.09, 40.7], [2.76, 2.48, 40.39], [1.74, 4.33, 39.84], [4.16, 1.2, 39.34], [4.17, 3.8, 39.15], [1.7, 1.7, 38.67], [2.76, 5.1, 38.13], [5.19, 2.49, 37.81], [1.05, 4.32, 37.27], [3.8, 1.2, 36.79], [3.81, 3.81, 36.6], [1.02, 1.73, 36.1], [0.0, 5.09, 35.55], [2.75, 2.48, 35.24], [1.74, 4.33, 34.69], [4.16, 1.2, 34.19], [4.17, 3.8, 34.01], [1.7, 1.7, 33.52], [2.76, 5.1, 32.98], [5.19, 2.49, 32.67], [1.05, 4.32, 32.13], [3.8, 1.21, 31.68], [3.82, 3.81, 31.41], [1.03, 1.69, 30.98], [0.01, 5.11, 30.38], [2.73, 2.48, 30.11], [1.67, 4.25, 29.52], [4.11, 1.22, 29.13], [4.13, 3.82, 28.74], [1.61, 1.57, 28.41], [2.71, 5.1, 27.79], [5.19, 2.47, 27.53], [1.23, 4.09, 26.85], [3.88, 1.13, 26.6]], "relaxed_positions_A": [[0.88, 4.06, 7.03], [4.33, 1.16, 7.03], [2.6, 2.6, 8.06], [5.21, 0.0, 8.01], [3.92, 4.32, 8.91], [1.28, 0.89, 8.91], [1.26, 3.45, 9.85], [3.96, 1.76, 9.85], [2.6, 0.0, 10.78], [5.21, 2.6, 10.79], [4.41, 3.85, 11.76], [0.8, 1.36, 11.76], [3.4, 1.34, 12.67], [1.81, 3.87, 12.67], [0.0, 0.0, 13.64], [2.6, 2.6, 13.64], [1.34, 1.81, 14.6], [3.87, 3.4, 14.6], [3.87, 0.8, 15.49], [1.34, 4.41, 15.49], [0.0, 2.6, 16.46], [2.6, 0.0, 16.46], [1.81, 1.26, 17.43], [3.4, 3.95, 17.43], [0.8, 3.95, 18.32], [4.41, 1.26, 18.32], [2.6, 2.6, 19.29], [0.0, 0.0, 19.29], [3.95, 4.41, 20.26], [1.26, 0.8, 20.26], [1.29, 3.39, 21.16], [3.92, 1.81, 21.15], [2.61, -0.0, 22.13], [5.21, 2.59, 22.1], [4.48, 3.88, 23.08], [0.76, 1.3, 23.04], [3.37, 1.47, 24.0], [1.91, 3.84, 24.08], [5.2, 5.15, 24.96], [2.61, 2.59, 25.11], [1.19, 1.71, 25.8], [3.81, 3.63, 26.1], [4.03, 3.77, 46.71], [1.36, 1.29, 46.53], [0.02, 5.05, 45.77], [2.69, 2.51, 45.65], [1.6, 4.1, 44.97], [4.03, 1.16, 44.74], [4.1, 3.8, 44.15], [1.57, 1.55, 43.86], [2.74, 5.09, 43.26], [0.03, 2.52, 42.96], [1.09, 4.26, 42.38], [3.82, 1.2, 42.02], [3.83, 3.82, 41.65], [1.03, 1.73, 41.23], [0.01, 5.09, 40.67], [2.76, 2.48, 40.36], [1.74, 4.33, 39.82], [4.16, 1.2, 39.32], [4.17, 3.8, 39.13], [1.7, 1.7, 38.65], [2.76, 5.1, 38.11], [5.2, 2.49, 37.79], [1.05, 4.32, 37.25], [3.8, 1.2, 36.77], [3.81, 3.81, 36.58], [1.03, 1.73, 36.08], [0.01, 5.09, 35.53], [2.76, 2.48, 35.22], [1.74, 4.33, 34.67], [4.16, 1.2, 34.17], [4.17, 3.8, 33.98], [1.7, 1.7, 33.5], [2.76, 5.1, 32.96], [5.2, 2.49, 32.64], [1.05, 4.32, 32.11], [3.79, 1.21, 31.65], [3.82, 3.81, 31.38], [1.02, 1.71, 30.95], [0.01, 5.11, 30.36], [2.73, 2.48, 30.09], [1.69, 4.26, 29.5], [4.12, 1.23, 29.1], [4.13, 3.82, 28.72], [1.62, 1.58, 28.38], [2.71, 5.1, 27.77], [5.18, 2.47, 27.51], [1.22, 4.11, 26.84], [3.86, 1.14, 26.57]], "largest_force_eV_per_A": 0.052}, "notes_on_the_results": {"warnings": ["In the slab of HfZrO₄, the elements' potentials have shifted from the bulk's by amounts that differ by 0.37 eV, and their mean places its edges.", "HfZrO₄'s bare levels, and so the dipole, are those of its partly filled plane, and may be far from a real surface's. So may the line-up, where the crystals hardly bond.", "Alone, the slab of HfZrO₄ has rearranged, moving an atom of O by 1.2 Å. Its bare levels are that slab's, and the work is measured against it."]}, "run_times": ["structure search with the learned potential PET-MAD and D3 (90 atoms): 280 s on 16 vCPUs (AMD EPYC).", "r²SCAN+rVV10 potentials and edges of a bulk crystal in our DFT code, 2 runs (12 atoms): 6 to 9 s each on 16 vCPUs (AMD EPYC).", "HSE06 band edges of a bulk crystal in our DFT code, 2 runs (12 atoms): 10 to 15 s each on 16 vCPUs (AMD EPYC, Intel Xeon).", "r²SCAN+rVV10 relaxation of a slab in our DFT code, 5 runs (42 to 90 atoms): 40 to 329 s each on 16 vCPUs (AMD EPYC, Intel Xeon).", "r²SCAN+rVV10 single point of a slab in our DFT code, 5 runs (42 to 90 atoms): 22 to 107 s each on 16 vCPUs (AMD EPYC, Intel Xeon)."]}